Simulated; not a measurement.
{"series": "Single impacts of Ar on Si₀.₅Ge₀.₅(100)-(2×1), with one Cl on each dimer atom, along the normal, aimed at a point 0.1 Å from the highest atom, which is Cl", "what_changes": "the impact's energy", "about": "These values are gathered from the members' own records, and the series may have further members that aren't given here. A pair of members is compared in the methods that have both. The methods disagree on it if two put it in opposite orders, each by more than any stated margin, and it's otherwise too close to tell if one is within that margin. Signs are counted likewise. A percentage is null where the mean size is within the margin. Agreement between methods doesn't show that they're right.", "quantities": [{"quantity": "the share of its energy that the projectile takes away, in %", "methods_and_checks": ["Each value is from one trajectory of a neutral atom into a slab at rest, by Born–Oppenheimer dynamics in VASP in the functional that is named. It hasn't been checked against measurements. The periodic cells are small, which can change what leaves and the damage. Such cells were tested against much larger ones with Ar, on a learned potential. Where either cell lost an atom off its top, both lost as many in about 70%. The counts of broken bonds differed by 28% of their mean. Bonds are judged by distance."], "members": [{"member": "15 eV", "note": "In r²SCAN: The Ar is reflected, and keeps 1.35 eV (9.0% of its energy). Nothing else leaves within 540 fs. No bond is left broken or new.", "r²SCAN": 9.0}, {"member": "25 eV", "note": "In r²SCAN: The Ar is reflected, and keeps 1.55 eV (6.2% of its energy). Nothing else leaves within 498 fs. Once relaxed, atoms of the slab that have moved by over 1 Å: 1 Ge, 1 Si and 3 Cl (the deepest began 4.1 Å beneath the host's top). The furthest move is 3.97 Å. Bonds between its remaining atoms that are broken: 2 Ge–Si, 2 Ge–Ge and 2 Ge–Cl. New ones: 3 Ge–Ge, 3 Ge–Si and 2 Si–Cl (2.08 to 2.86 Å). Its own record lists a doubt.", "r²SCAN": 6.2}, {"member": "35 eV", "note": "In r²SCAN: The Ar is reflected, and keeps 1.54 eV (4.4% of its energy). Nothing else leaves within 534 fs. Once relaxed, atoms of the slab that have moved by over 1 Å: 1 Ge, 1 Si and 4 Cl (the deepest began 4.1 Å beneath the host's top), of which 2 took a like atom's place. The furthest move is 4.06 Å. Bonds between its remaining atoms that are broken: 2 Ge–Si, 2 Ge–Ge, 2 Ge–Cl, 1 Si–Si and 1 Si–Cl. New ones: 5 Ge–Si, 3 Ge–Ge, 2 Si–Si, 2 Si–Cl and 1 Ge–Cl (2.05 to 2.86 Å). Its own record lists a doubt.", "r²SCAN": 4.4}, {"member": "50 eV", "note": "In r²SCAN: The Ar is reflected, and keeps 1.42 eV (2.8% of its energy). Nothing else leaves within 702 fs. The impact reaches the slab's back, so the slab wasn't relaxed. Its own record lists a doubt.", "r²SCAN": 2.8}]}, {"quantity": "the projectile's greatest depth beneath the host's highest atom, in Å", "methods_and_checks": ["Each value is from one trajectory of a neutral atom into a slab at rest, by Born–Oppenheimer dynamics in VASP in the functional that is named. It hasn't been checked against measurements."], "members": [{"member": "15 eV", "r²SCAN": -3.38}, {"member": "25 eV", "note": "Its own record lists a doubt.", "r²SCAN": -3.18}, {"member": "35 eV", "note": "Its own record lists a doubt.", "r²SCAN": -3.06}, {"member": "50 eV", "note": "Its own record lists a doubt.", "r²SCAN": -2.94}]}, {"quantity": "the greatest kinetic energy of any of the slab's atoms, in eV", "methods_and_checks": ["Each value is from one trajectory of a neutral atom into a slab at rest, by Born–Oppenheimer dynamics in VASP in the functional that is named. It hasn't been checked against measurements."], "members": [{"member": "15 eV", "r²SCAN": 8.45}, {"member": "25 eV", "note": "Its own record lists a doubt.", "r²SCAN": 14.29}, {"member": "35 eV", "note": "Its own record lists a doubt.", "r²SCAN": 19.85}, {"member": "50 eV", "note": "Its own record lists a doubt.", "r²SCAN": 27.55}]}, {"quantity": "the potential energy at the step with the greatest force on the projectile, in eV", "methods_and_checks": ["Single points in VASP on structures from one r²SCAN trajectory for each member, counted from the slab at rest and the projectile far away. All the methods share those structures, and what an impact leaves is partly chance, so their agreement doesn't make a jump between members a trend. No such energy has been checked against a measurement."], "members": [{"member": "15 eV", "r²SCAN": 8.48, "r²SCAN+rVV10": 8.39, "PBEsol": 7.86, "RPBE": 8.63}, {"member": "25 eV", "note": "Its own record lists a doubt.", "r²SCAN": 14.07, "r²SCAN+rVV10": 13.96, "PBEsol": 13.26, "RPBE": 14.2}, {"member": "35 eV", "note": "Its own record lists a doubt.", "r²SCAN": 18.79, "r²SCAN+rVV10": 18.68, "PBEsol": 17.88, "RPBE": 18.88}, {"member": "50 eV", "note": "Its own record lists a doubt.", "r²SCAN": 26.58, "r²SCAN+rVV10": 26.45, "PBEsol": 25.52, "RPBE": 26.66}], "agreement": {"margin": 0.2, "all methods": {"on_each_member's_sign": {"agree": 4, "disagree": 0}, "on_each_pair's_order": {"agree": 6, "disagree": 0}}, "r²SCAN+rVV10 against r²SCAN": {"on_each_member's_sign": {"agree": 4, "disagree": 0}, "on_each_pair's_order": {"agree": 6, "disagree": 0}, "mean_difference": -0.11, "mean_absolute_difference_as_percent_of_the_mean_size": 0.6, "mean_absolute_difference_in_changes_between_members_as_percent_of_their_mean_size": 0.2}, "PBEsol against r²SCAN": {"on_each_member's_sign": {"agree": 4, "disagree": 0}, "on_each_pair's_order": {"agree": 6, "disagree": 0}, "mean_difference": -0.85, "mean_absolute_difference_as_percent_of_the_mean_size": 5.0, "mean_absolute_difference_in_changes_between_members_as_percent_of_their_mean_size": 2.4}, "RPBE against r²SCAN": {"on_each_member's_sign": {"agree": 4, "disagree": 0}, "on_each_pair's_order": {"agree": 6, "disagree": 0}, "mean_difference": 0.113, "mean_absolute_difference_as_percent_of_the_mean_size": 0.7, "mean_absolute_difference_in_changes_between_members_as_percent_of_their_mean_size": 0.4}}}, {"quantity": "the lasting energy of the relaxed slab and of all that left it, in eV", "methods_and_checks": ["Single points in VASP on structures from one r²SCAN trajectory for each member, counted from the slab at rest and the projectile far away. All the methods share those structures, and what an impact leaves is partly chance, so their agreement doesn't make a jump between members a trend. No such energy has been checked against a measurement. The periodic cells are small, which can change what leaves and the damage. Such cells were tested against much larger ones with Ar, on a learned potential. Where either cell lost an atom off its top, both lost as many in about 70%. The counts of broken bonds differed by 28% of their mean. Bonds are judged by distance."], "members": [{"member": "15 eV", "note": "No bond is left broken or new."}, {"member": "25 eV", "note": "One k-point couples the damage to its periodic images, so each method's value includes +0.62 eV, by which a shifted 2×2 mesh changes r²SCAN's on the same structures. Its own record lists a doubt.", "r²SCAN": 6.99, "r²SCAN+rVV10": 6.82, "PBEsol": 5.58, "RPBE": 6.34}, {"member": "35 eV", "note": "One k-point couples the damage to its periodic images, so each method's value includes +0.02 eV, by which a shifted 2×2 mesh changes r²SCAN's on the same structures. Its own record lists a doubt.", "r²SCAN": 5.31, "r²SCAN+rVV10": 5.18, "PBEsol": 4.26, "RPBE": 4.92}, {"member": "50 eV", "note": "The impact reaches the slab's back, so the slab wasn't relaxed. Its own record lists a doubt."}], "agreement": {"margin": 0.3, "all methods": {"on_each_member's_sign": {"agree": 2, "disagree": 0}, "on_each_pair's_order": {"agree": 1, "disagree": 0}}, "r²SCAN+rVV10 against r²SCAN": {"on_each_member's_sign": {"agree": 2, "disagree": 0}, "on_each_pair's_order": {"agree": 1, "disagree": 0}, "mean_difference": -0.15, "mean_absolute_difference_as_percent_of_the_mean_size": 2.4, "mean_absolute_difference_in_changes_between_members_as_percent_of_their_mean_size": 2.4}, "PBEsol against r²SCAN": {"on_each_member's_sign": {"agree": 2, "disagree": 0}, "on_each_pair's_order": {"agree": 1, "disagree": 0}, "mean_difference": -1.23, "mean_absolute_difference_as_percent_of_the_mean_size": 20.0, "mean_absolute_difference_in_changes_between_members_as_percent_of_their_mean_size": 21.4}, "RPBE against r²SCAN": {"on_each_member's_sign": {"agree": 2, "disagree": 0}, "on_each_pair's_order": {"agree": 1, "disagree": 0}, "mean_difference": -0.52, "mean_absolute_difference_as_percent_of_the_mean_size": 8.5, "mean_absolute_difference_in_changes_between_members_as_percent_of_their_mean_size": 15.5}}}]}